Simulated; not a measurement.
{"material": "amorphous Si₇₆Sr₁₅Ti₉ oxynitride with 7% N", "family": "silicate, aluminate and oxynitride glasses", "design": {"Al": 0, "Mg": 0, "Sr": 15, "La": 0, "Y": 0, "Sc": 0, "Ta": 0, "Ti": 9, "nitrogen": 7}, "nominal_atomic_percent": {"Si": 27.27, "Sr": 5.38, "Ti": 3.23, "O": 59.64, "N": 4.49}, "method": "One small cell of this glass, which a learned potential quenched from the melt. r²SCAN in the DFT code relaxed the atoms without spin, in a cell whose volume the potential had set, and HSE06 was run on the result. A gap lies between a cell's highest filled and lowest empty levels at Γ, so tail and defect states count. The formation energy is from the elements' crystals and O₂ and N₂ molecules, with no correction. The quench is many orders of magnitude faster than any real melt's, and the glass has no hydrogen or pores, so a deposited film may be denser or lighter. This composition may crystallise, unmix or lose nitrogen when it is really melted.", "check_against_measurements": "None of these values has been checked against measurements.", "atoms_in_the_cell": {"N": 4, "O": 48, "Si": 22, "Sr": 4, "Ti": 3}, "shows_crystalline_order": false, "formation_energy_ev_per_atom": -2.865, "r2scan_gap_ev": 2.602, "hse06_gap_ev": 3.725, "relaxation": {"converged": true, "steps": 7, "energy_change_ev": -0.131, "largest_force_left_ev_per_angstrom": 0.042}, "structure_from_the_learned_potential": {"cubic_cell_side_angstrom": 10.611, "positions_angstrom": {"N": [[4.616, 10.189, 5.427], [9.579, 9.866, 7.863], [8.938, 1.118, 5.826], [4.593, 3.36, 3.257]], "O": [[7.353, 9.305, 9.571], [10.609, 1.84, 8.195], [5.581, 5.542, 4.376], [9.792, 0.292, 3.356], [5.763, 8.016, 4.56], [0.899, 0.585, 6.162], [3.909, 1.238, 1.73], [3.527, 1.262, 6.942], [9.64, 9.077, 4.888], [6.948, 4.24, 2.107], [9.903, 9.083, 10.502], [8.914, 7.454, 8.851], [0.266, 3.355, 10.458], [8.066, 3.261, 7.015], [6.135, 1.685, 6.286], [1.943, 2.954, 2.09], [3.058, 5.255, 4.614], [7.675, 6.188, 0.301], [4.244, 5.115, 7.71], [4.569, 8.972, 9.847], [7.337, 2.936, 4.399], [8.722, 4.897, 8.881], [5.333, 9.889, 2.71], [5.836, 0.332, 0.207], [3.904, 5.862, 2.231], [2.716, 4.194, 10.446], [1.352, 6.433, 6.099], [1.93, 9.829, 10.007], [1.341, 3.716, 5.972], [0.233, 7.434, 2.918], [6.572, 6.344, 8.468], [7.889, 6.55, 5.398], [1.165, 5.372, 1.411], [10.571, 0.902, 0.097], [9.334, 5.291, 2.12], [2.872, 8.639, 7.83], [2.616, 1.506, 4.081], [0.512, 4.987, 3.924], [1.925, 9.374, 4.465], [4.942, 5.596, 10.266], [1.001, 9.787, 1.809], [8.519, 2.403, 9.582], [2.66, 7.327, 10.275], [7.243, 6.784, 2.774], [6.292, 3.773, 8.927], [7.245, 10.208, 4.417], [6.449, 1.646, 2.328], [5.62, 0.003, 8.114]], "Si": [[10.113, 2.086, 9.743], [5.733, 9.618, 4.273], [5.431, 5.184, 8.767], [4.28, 5.02, 3.572], [3.303, 2.271, 2.807], [5.012, 0.607, 6.736], [7.591, 2.225, 5.87], [8.831, 10.464, 4.613], [0.574, 10.01, 0.278], [8.937, 9.094, 9.175], [6.345, 3.07, 3.077], [7.865, 3.54, 8.592], [0.13, 5.877, 2.606], [5.849, 9.928, 9.563], [1.462, 3.867, 0.801], [10.141, 0.614, 7.104], [7.778, 5.611, 1.804], [2.986, 8.71, 9.409], [1.53, 5.114, 5.241], [7.955, 6.257, 9.331], [6.753, 6.709, 4.339], [5.397, 0.573, 1.721]], "Sr": [[2.541, 3.252, 7.948], [3.765, 7.212, 6.243], [0.225, 2.391, 4.229], [9.793, 7.385, 6.525]], "Ti": [[2.625, 0.197, 5.433], [3.385, 5.884, 0.462], [0.417, 9.23, 3.446]]}}, "structure_relaxed_by_dft": {"cubic_cell_side_angstrom": 10.611, "positions_angstrom": {"N": [[4.603, 10.246, 5.376], [9.595, 9.896, 7.892], [8.942, 1.112, 5.82], [4.596, 3.357, 3.248]], "O": [[7.352, 9.319, 9.568], [0.021, 1.867, 8.172], [5.567, 5.535, 4.406], [9.783, 0.278, 3.358], [5.738, 8.025, 4.565], [0.908, 0.595, 6.157], [3.915, 1.224, 1.733], [3.518, 1.236, 6.945], [9.668, 9.076, 4.893], [6.942, 4.242, 2.12], [9.898, 9.071, 10.515], [8.913, 7.466, 8.844], [0.312, 3.344, 10.434], [8.074, 3.264, 6.998], [6.131, 1.688, 6.31], [1.966, 2.972, 2.065], [3.032, 5.213, 4.604], [7.683, 6.163, 0.302], [4.232, 5.115, 7.746], [4.586, 8.968, 9.88], [7.328, 2.929, 4.403], [8.718, 4.926, 8.84], [5.374, 9.886, 2.676], [5.838, 0.376, 0.178], [3.917, 5.865, 2.255], [2.729, 4.233, 10.444], [1.336, 6.388, 6.114], [1.924, 9.798, 10.01], [1.334, 3.674, 5.954], [0.231, 7.422, 2.965], [6.556, 6.356, 8.489], [7.868, 6.546, 5.39], [1.132, 5.368, 1.427], [10.577, 0.891, 0.054], [9.3, 5.303, 2.158], [2.905, 8.608, 7.863], [2.598, 1.549, 4.066], [0.477, 4.968, 3.942], [1.929, 9.414, 4.457], [4.978, 5.559, 10.293], [0.982, 9.805, 1.813], [8.549, 2.433, 9.567], [2.701, 7.307, 10.283], [7.197, 6.79, 2.778], [6.313, 3.779, 8.901], [7.247, 10.2, 4.434], [6.455, 1.647, 2.332], [5.597, 10.584, 8.104]], "Si": [[10.135, 2.09, 9.716], [5.729, 9.62, 4.252], [5.439, 5.18, 8.766], [4.27, 5.016, 3.589], [3.31, 2.277, 2.785], [5.005, 0.601, 6.732], [7.586, 2.208, 5.872], [8.838, 10.441, 4.615], [0.569, 9.999, 0.272], [8.94, 9.104, 9.18], [6.339, 3.069, 3.079], [7.886, 3.554, 8.573], [0.116, 5.874, 2.631], [5.849, 9.928, 9.559], [1.48, 3.901, 0.79], [10.155, 0.621, 7.104], [7.751, 5.626, 1.823], [3.011, 8.698, 9.43], [1.515, 5.083, 5.24], [7.951, 6.274, 9.329], [6.726, 6.716, 4.346], [5.413, 0.576, 1.704]], "Sr": [[2.545, 3.247, 7.931], [3.724, 7.176, 6.278], [0.166, 2.393, 4.228], [9.781, 7.362, 6.511]], "Ti": [[2.622, 0.244, 5.407], [3.452, 5.893, 0.477], [0.416, 9.228, 3.445]]}}, "run_times": ["a learned potential's quench at 7 K/ps in LAMMPS, 4 melts to a run, 4 runs (399 to 401 atoms): 3,198 to 4,143 s each on 4 vCPUs (AMD EPYC).", "a learned potential's quench of 6 small cells in LAMMPS (81 atoms): 224 s on 4 vCPUs (AMD EPYC).", "r²SCAN relaxation, 6 runs (78 to 83 atoms): 26 to 60 s each on 16 vCPUs (AMD EPYC).", "r²SCAN single point, 6 runs (78 to 83 atoms): 7 to 14 s each on 16 vCPUs (AMD EPYC, Intel Xeon).", "HSE06 single point, 6 runs (78 to 83 atoms): 12 to 38 s each on 16 vCPUs (AMD EPYC, Intel Xeon)."]}